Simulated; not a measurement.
{"series": "Adsorption of compounds of W on bare α-quartz SiO₂(0001), closed by siloxane bridges", "what_changes": "the ligands", "about": "These values are gathered from the members' own records, and the series may have further members that aren't given here. A pair of members is compared in the methods that have both. The methods disagree on it if two put it in opposite orders, each by more than any stated margin, and it's otherwise too close to tell if one is within that margin. Signs are counted likewise. A percentage is null where the mean size is within the margin. Agreement between methods doesn't show that they're right.", "quantities": [{"quantity": "adsorption energy, in eV", "methods_and_checks": ["Plane-wave PAW DFT, with one adsorbate in a periodic slab's cell. A learned potential proposed the poses, r²SCAN+rVV10 relaxed the best, and the other functionals took its lowest structure, which they relaxed again on metals and left as it was elsewhere, so another form may be lower in them. Each value is for the lowest structure found in which the adsorbate stays whole, counted from the clean slab and the free adsorbate, and is negative for binding. A member that reacted in every start, or in effect in its lowest structure, is missing. Reactions weren't searched for and no barrier was calculated, so a member with no remark on a lower product may be only metastable too. Members can also differ in their cell, as each one's coverage shows, and unlike surfaces in their slab's thickness and in how fully they're ended."], "members": [{"member": "WCl5", "note": "0.7 per nm²; no bond to the surface; its class is unchecked against measurements", "r²SCAN+rVV10": -0.42, "rev-vdW-DF2": -0.36, "RPBE-D3": -0.49, "HSE06-D3": -0.63, "ωB97M-V": -0.47}, {"member": "WF6", "note": "0.7 per nm²; no bond to the surface; its class is unchecked against measurements", "r²SCAN+rVV10": -0.29, "rev-vdW-DF2": -0.21, "RPBE-D3": -0.28, "HSE06-D3": -0.35, "ωB97M-V": -0.28}, {"member": "W(CO)6", "note": "0.7 per nm²; no bond to the surface; its class is unchecked against measurements", "r²SCAN+rVV10": -0.37, "rev-vdW-DF2": -0.3, "RPBE-D3": -0.39, "HSE06-D3": -0.48, "ωB97M-V": -0.4}, {"member": "W(NtBu)2(NMe2)2", "note": "0.7 per nm²; no bond to the surface; its class is unchecked against measurements", "r²SCAN+rVV10": -0.72, "rev-vdW-DF2": -0.64, "RPBE-D3": -0.78, "HSE06-D3": -0.93, "ωB97M-V": -0.83}], "agreement": {"margin": 0.05, "all methods": {"on_each_member's_sign": {"agree": 4, "disagree": 0}, "on_each_pair's_order": {"agree": 5, "disagree": 0, "too_close_to_tell": 1}}, "rev-vdW-DF2 against r²SCAN+rVV10": {"on_each_member's_sign": {"agree": 4, "disagree": 0}, "on_each_pair's_order": {"agree": 5, "disagree": 0, "too_close_to_tell": 1}, "mean_difference": 0.0725, "mean_absolute_difference_as_percent_of_the_mean_size": 16.1, "mean_absolute_difference_in_changes_between_members_as_percent_of_their_mean_size": 5.2}, "RPBE-D3 against r²SCAN+rVV10": {"on_each_member's_sign": {"agree": 4, "disagree": 0}, "on_each_pair's_order": {"agree": 5, "disagree": 0, "too_close_to_tell": 1}, "mean_difference": -0.035, "mean_absolute_difference_as_percent_of_the_mean_size": 8.9, "mean_absolute_difference_in_changes_between_members_as_percent_of_their_mean_size": 20.9}, "HSE06-D3 against r²SCAN+rVV10": {"on_each_member's_sign": {"agree": 4, "disagree": 0}, "on_each_pair's_order": {"agree": 5, "disagree": 0, "too_close_to_tell": 1}, "mean_difference": -0.148, "mean_absolute_difference_as_percent_of_the_mean_size": 32.8, "mean_absolute_difference_in_changes_between_members_as_percent_of_their_mean_size": 41.0}, "ωB97M-V against r²SCAN+rVV10": {"on_each_member's_sign": {"agree": 4, "disagree": 0}, "on_each_pair's_order": {"agree": 5, "disagree": 0, "too_close_to_tell": 1}, "mean_difference": -0.045, "mean_absolute_difference_as_percent_of_the_mean_size": 11.1, "mean_absolute_difference_in_changes_between_members_as_percent_of_their_mean_size": 28.4}}}]}